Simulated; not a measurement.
{"material": "Pnma Fe₃C(110) on Pn-3m SiC₂N₄(111)", "family": "metals on semiconductors and insulators", "design": {"substrate": "SiC2N4", "film": "Fe3C", "fit": 1}, "method": "One abrupt interface between two stoichiometric slabs in vacuum, at 0 K, with the film strained to the substrate. Indices are on the axes of each space group's standard setting. Each crystal was relaxed beforehand in r²SCAN+rVV10 in VASP. The learned potential PET-MAD ranked its faces and endings, and with D3 chose the arrangement, and but for magnetic metals and some other magnets set the film's thinning and inner displacements and each slab's far face, which DFT holds as they are. r²SCAN+rVV10 in our DFT code (PAW, 480 eV, dipole correction) relaxed up to 6 Å on each side of the interface, and the same atoms of each slab alone, for up to three pairs of endings. The values are those of the pair with the highest work of separation less the cost of its two cuts, which is the potential's less what the bare slabs gain in DFT. That pair's bare substrate is then looked up in a table, made once beforehand, of the slabs that this library's calculations relaxed for the same cut of that face. The lowest in the same cell and on the same k-mesh is taken, unless one on another mesh, or in a smaller cell that tiles this one, is clearly lower. Any with more paired anions is passed over. The table's slab is run as it stands, in this cell and on this k-mesh, and here it's 0.51 J/m² lower than the search's own. So the work of separation, the substrate's bare levels and the dipole are that slab's. The bare film is the search's own, and may not be its lowest. The field that carries the joined cell's band edges to the interface is still fitted with the search's own slab. Band edges are those of the unstrained bulk crystals in HSE06, plus any spin–orbit shift, lined up by the atoms' potentials in each slab's middle, and followed to the interface along any field there.", "check_against_measurements": {"summary": "The barriers were compared with published measurements on 249 pairs, whatever face was measured and with a pair's two barriers related by its measured gap, and were 0.45 eV off for electrons and 0.53 for holes (root mean square), with the largest misses on wide gaps. Their differences between two substrates under one metal beat predicting none, though for electrons only narrowly without the gaps of over 5 eV, but those between two metals on one substrate didn't: they were 0.44 eV off against 0.38, though 70% of those measured at 0.2 eV or more had the right sign. The works were compared with those of 62 pairs, mostly from liquid drops on ceramics or glass and then raised by 28% (the median by which the solid metals' calculated surface energies exceed their liquids' measured surface tensions), and were 0.76 J/m² too high on average, most of all on nitrides, SiC and diamond, and their differences were worse than predicting none (1.04 against 0.54 J/m²). The dipole is unchecked. Where two metals' barriers were calculated to differ by 0.65 eV or more, the measured difference was typically a third of that, so a ranking of metals is the calculation's, and may not hold in real contacts. The 25 electron barriers that were calculated at 0.6 eV or less, with 1.5 eV or more for holes, were 0.5 eV too low on average. About a fifth of the library was added after this comparison: most of its magnets, ordered alloys and semimetals, every crystal of over 24 atoms, and those with Pr, Nd or a noble gas. Eleven electron barriers with those metals, seven of them Cr's, were then 0.77 eV off, or 0.43 without Cr on BN, which was 2.2 eV too low. Three more were stopped unfinished.", "properties": {"electron barrier": {"bar": "missed, with an error in a change of substrate of 0.63 eV, against a bar of 0.40 and 1.31 for predicting no change", "least_change_taken_as_resolved": "0.65 eV"}, "hole barrier": {"bar": "missed, with an error in a change of substrate of 0.80 eV, against a bar of 0.40 and 1.71 for predicting no change", "least_change_taken_as_resolved": "0.8 eV"}}, "failed": {"a barrier's change between two metals on one substrate": "an error of 0.44 eV, against a bar of 0.40 and 0.38 for predicting no change", "work of separation": "an error in a change of 1.04 J/m², against a bar of 0.45 and 0.54 for predicting no change"}}, "known_limit": "Against measurements of liquid metals on crystals with a gap, this method's works of separation did worse than predicting no change. They are those of ideal, clean faces, and can be many times the measured ones, above all on diamond, SiC and nitrides.", "warnings": ["r²SCAN often makes a magnetic metal's moments too large, as it may Fe₃C's.", "Nothing tests how far the two crystals would react in time, or whether this interface could be grown. Other faces, endings or oxygen contents can give very different values."], "caution": "Some of these results are doubtful; see the notes after them.", "substrate": {"formula": "SiC2N4", "space_group": "Pn-3m", "lattice_lengths_A": [6.639, 6.639, 6.639], "face": "(111)", "cells_in_the_ending": 1, "outer_planes_before_relaxing": "SiN, N₃ at 0.8 Å, C₄ at 1.2 Å, N₃ at 1.6 Å", "on_the_relaxed_bare_face": "each element's outermost atom lies at a depth of 0.0 Å for N, 0.4 Å for C and 0.8 Å for Si", "hse06_gap_eV": 5.56, "r2scan_rvv10_gap_without_spin_orbit_coupling_eV": 4.79, "spin_orbit_coupling_included": false, "bare_ionisation_energy_eV": null, "bare_electron_affinity_eV": null}, "film": {"formula": "Fe3C", "space_group": "Pnma", "lattice_lengths_A": [5.168, 6.52, 4.538], "face": "(110)", "cells_in_the_ending": 1, "outer_planes_before_relaxing": "FeC, Fe₃ at 0.5 Å, Fe at 0.7 Å, FeC at 1.1 Å", "on_the_relaxed_bare_face": "each element's outermost atom lies at a depth of 0.0 Å for C and 0.0 Å for Fe", "note": "The lattice lengths are the unstrained crystal's, and the bare levels the strained film's.", "bare_work_function_eV": 4.63}, "fit": "2 cells of Fe₃C(110) on 1 of SiC₂N₄(111), with [1-11] along [10-1], in 76.4 Å² and 166 atoms; the film is strained by +3.5% and −2.3% in the plane and −0.7% along its normal", "values": {"electron_barrier_eV": 3.01, "hole_barrier_eV": 2.55, "work_of_separation_J_per_m2": 0.82, "shortest_distance_across_A": 1.92, "interface_dipole_eV": null}, "standard_errors": {}, "definitions": {"electron_barrier_eV": "The substrate's conduction edge less the Fermi level.", "hole_barrier_eV": "The Fermi level less the substrate's valence edge.", "work_of_separation_J_per_m2": "The energy to part the interface into two relaxed slabs, with the film still strained.", "shortest_distance_across_A": "The shortest distance between an atom of the substrate and one of the film.", "interface_dipole_eV": "How far joining raises the film's levels against the substrate's, from where a common vacuum level puts them."}, "search": ["the learned potential PET-MAD, with D3's dispersion, relaxed 48 placings of 3 pairs of endings, and has a work of separation of 2.03 J/m² for this one, against its own bare slabs", "SiC₂N₄ ends, before relaxing and in one cell of its face, in SiN, N₃ at 0.8 Å, C₄ at 1.2 Å, N₃ at 1.6 Å", "Fe₃C ends, before relaxing and in one cell of its face, in FeC, Fe₃ at 0.5 Å, Fe at 0.7 Å, FeC at 1.1 Å", "the potential has no spin, and was given Cr in place of Fe", "in the search, magnetic Fe₃C kept its bulk's structure throughout"], "other_endings": ["with Fe₃C ending in C, Fe₃ at 0.5 Å, Fe at 0.7 Å, FeC at 1.0 Å, the search's own cells rank 0.11 J/m² behind in the same DFT, and that pair was taken no further", "with Fe₃C ending in Fe, FeC at 0.9 Å, Fe₃ at 1.4 Å, Fe at 1.6 Å, the search's own cells rank 0.15 J/m² behind in the same DFT, and that pair was taken no further"], "bonding": "shortest distance across 1.92 Å (Fe–C, the film's atom first); contacts within 1.17 times their covalent radii and 0.7 Å of both atoms' shortest: Fe–C 1.3 per nm² at 1.92 Å, Fe–N 9.2 per nm² at 2.00–2.32 Å, Fe–Si 3.9 per nm² at 2.34–2.74 Å", "magnetism": ["bulk Fe₃C is ferromagnetic, with 2.4 to 2.5 µB on Fe and 7.0 µB for each formula unit, which came lowest from 7 collinear starts in VASP's r²SCAN before it was relaxed, by 139 meV for each magnetic atom; longer and non-collinear orders weren't tried, and the real crystal's may differ", "in our DFT code's spheres, which differ from VASP's, its magnetic atoms nearest the interface have 2.0 to 2.8 µB on Fe, against 2.2 to 2.8 µB on Fe at the bare face; inside the slab they have 2.3 to 2.4 µB on Fe", "with spins started as in the bulk, the joined cell has 174.3 µB, and its parts 176.4"], "moments_of_the_structures_atoms_bohr_magnetons": [0.0, -0.0, 0.0, 0.0, 0.0, -0.0, -0.0, -0.0, -0.0, 0.0, 0.0, -0.0, -0.0, 0.0, -0.0, -0.0, 0.0, 0.0, 0.0, 0.0, -0.0, -0.0, -0.0, 0.0, 0.0, 0.0, -0.0, 0.0, 0.0, -0.0, -0.0, -0.0, 0.0, 0.0, -0.0, -0.0, -0.0, -0.0, -0.0, 0.0, -0.0, 0.0, -0.0, 0.0, 0.0, 0.0, 0.0, -0.0, 0.0, 0.0, 0.0, 0.0, 0.0, 0.0, 0.0, -0.0, 0.02, -0.0, 0.01, -0.01, -0.0, 0.01, 0.0, -0.03, 0.0, 0.01, -0.02, 0.01, -0.02, 0.02, 2.78, -0.21, 2.86, 2.57, 2.67, 2.61, -0.15, 2.28, 2.36, -0.16, 2.51, 2.26, 2.31, 2.49, -0.18, 2.29, 2.31, -0.16, 2.5, 2.32, 2.28, 2.46, -0.16, 2.4, 2.33, -0.15, 2.5, 2.37, 2.33, 2.45, -0.16, 2.34, 2.4, -0.18, 2.41, 2.47, 2.16, 2.36, -0.16, 2.23, 2.08, -0.15, 2.29, 2.64, 2.62, 2.76, -0.19, 2.44, 2.78, -0.21, 2.86, 2.57, 2.67, 2.61, -0.15, 2.28, 2.36, -0.16, 2.51, 2.26, 2.32, 2.49, -0.18, 2.28, 2.3, -0.16, 2.51, 2.3, 2.3, 2.45, -0.16, 2.39, 2.32, -0.15, 2.5, 2.38, 2.42, 2.49, -0.16, 2.38, 2.36, -0.15, 2.46, 2.26, 2.28, 2.37, -0.16, 2.16, 1.97, -0.18, 2.3, 1.97, 2.69, 2.67, -0.2, 2.66], "structure": {"cell_A": [[9.39, 0.0, 0.0], [-4.695, 8.132, 0.0], [0.0, 0.0, 43.2]], "symbols": "N Si N N N C C C C N N N Si N N Si N N N C C C C N N N Si N N Si N N N C C C C N N N Si N N Si N N N C C C C N N N Si N N Si N N N C C C C N N N Si N Fe C Fe Fe Fe Fe C Fe Fe C Fe Fe Fe Fe C Fe Fe C Fe Fe Fe Fe C Fe Fe C Fe Fe Fe Fe C Fe Fe C Fe Fe Fe Fe C Fe Fe C Fe Fe Fe Fe C Fe Fe C Fe Fe Fe Fe C Fe Fe C Fe Fe Fe Fe C Fe Fe C Fe Fe Fe Fe C Fe Fe C Fe Fe Fe Fe C Fe Fe C Fe Fe Fe Fe C Fe Fe C Fe Fe Fe Fe C Fe", "substrate_atoms": 70, "positions_from_the_learned_potential_A": [[8.86, 0.62, 6.95], [-0.16, 5.29, 8.35], [1.47, 5.18, 8.32], [-1.08, 3.93, 8.13], [-0.88, 6.76, 8.35], [9.13, 0.3, 8.07], [2.37, 4.34, 8.42], [7.15, 3.52, 8.22], [-0.58, 7.96, 8.47], [3.31, 3.6, 8.47], [6.02, 3.11, 8.26], [4.3, 0.99, 8.57], [4.57, 2.59, 9.03], [-4.64, 8.08, 9.23], [4.73, 2.71, 10.67], [-4.69, 8.13, 10.86], [-3.33, 7.33, 11.5], [3.33, 7.34, 11.5], [0.01, 1.57, 11.53], [4.69, 2.71, 11.89], [-2.35, 6.78, 11.89], [2.35, 6.78, 11.89], [-0.0, 2.71, 11.89], [-1.37, 6.21, 12.29], [1.37, 6.21, 12.29], [-0.0, 3.84, 12.29], [0.0, 5.42, 12.85], [4.69, 2.71, 13.09], [0.0, 5.42, 14.52], [4.69, 2.71, 14.76], [6.06, 1.92, 15.32], [3.33, 1.92, 15.32], [4.69, 4.29, 15.32], [0.0, 5.42, 15.72], [7.04, 1.36, 15.72], [2.35, 1.36, 15.72], [4.69, 5.42, 15.72], [8.02, 0.79, 16.12], [1.37, 0.79, 16.12], [4.69, 6.55, 16.12], [0.0, 0.0, 16.68], [0.0, 5.42, 16.92], [0.0, 0.0, 18.35], [-0.0, 5.42, 18.6], [1.37, 4.63, 19.15], [-1.37, 4.63, 19.15], [0.0, 7.0, 19.15], [0.0, 0.0, 19.56], [2.35, 4.07, 19.56], [-2.35, 4.07, 19.56], [4.69, -0.0, 19.56], [3.34, 3.48, 19.88], [6.09, 3.49, 20.01], [4.7, 1.1, 20.04], [4.69, 2.71, 20.45], [-4.61, 8.04, 20.76], [4.54, 2.83, 22.16], [-0.07, 0.46, 22.33], [-3.26, 8.01, 23.15], [3.11, 8.04, 22.89], [0.08, 2.19, 22.26], [4.19, 3.32, 23.18], [-2.29, 7.28, 22.87], [2.52, 7.54, 23.91], [0.2, 3.28, 22.78], [-1.31, 6.58, 22.63], [1.14, 7.2, 24.09], [0.47, 4.42, 23.2], [-0.17, 6.0, 23.87], [3.84, 3.81, 24.28], [1.96, 1.1, 36.25], [2.67, 3.01, 36.21], [-0.38, 0.7, 35.86], [4.54, 3.54, 35.76], [6.65, 2.05, 35.65], [2.18, 4.89, 35.55], [-1.34, 3.4, 35.2], [0.66, 3.07, 35.16], [2.91, 2.6, 34.24], [4.91, 2.27, 34.2], [1.39, 0.78, 33.85], [3.96, 7.68, 33.75], [-0.97, 2.12, 33.64], [3.95, 4.97, 33.54], [0.9, 2.66, 33.19], [1.61, 4.56, 33.15], [4.68, 2.67, 32.23], [7.74, 0.51, 32.19], [2.34, 2.27, 31.84], [0.22, 1.05, 31.74], [-0.02, 3.62, 31.63], [7.24, 2.39, 31.53], [1.38, 4.97, 31.18], [3.38, 4.64, 31.13], [7.97, 0.1, 30.22], [-4.11, 7.9, 30.17], [4.11, 2.35, 29.82], [1.99, 1.12, 29.72], [1.75, 3.69, 29.62], [-0.38, 2.47, 29.52], [3.62, 4.23, 29.17], [6.68, 2.07, 29.12], [0.35, 0.18, 28.21], [1.07, 2.08, 28.16], [5.06, 3.84, 27.81], [2.93, 2.61, 27.71], [2.7, 5.19, 27.6], [0.57, 3.96, 27.5], [6.44, 2.47, 27.15], [-0.94, 2.14, 27.11], [1.3, 1.67, 26.19], [3.31, 1.34, 26.15], [4.48, 7.98, 25.8], [4.7, 2.69, 25.7], [4.47, 5.26, 25.59], [2.34, 4.04, 25.49], [-0.71, 1.73, 25.14], [0.0, 3.63, 25.1], [-0.39, 5.17, 36.25], [0.33, 7.07, 36.21], [-2.72, 4.77, 35.86], [2.19, 7.61, 35.76], [4.3, 6.12, 35.65], [4.53, 0.82, 35.55], [-3.69, 7.47, 35.2], [-1.68, 7.13, 35.16], [0.56, 6.67, 34.24], [2.57, 6.33, 34.2], [-0.96, 4.85, 33.85], [6.31, 3.62, 33.75], [-3.32, 6.19, 33.64], [6.29, 0.9, 33.54], [-1.45, 6.73, 33.19], [3.96, 0.5, 33.15], [2.33, 6.74, 32.23], [5.39, 4.58, 32.19], [-0.01, 6.34, 31.84], [-2.13, 5.11, 31.74], [-2.37, 7.69, 31.63], [4.9, 6.46, 31.53], [3.72, 0.9, 31.18], [5.73, 0.57, 31.13], [5.63, 4.17, 30.22], [-1.76, 3.84, 30.17], [1.76, 6.41, 29.82], [-0.36, 5.18, 29.72], [-0.6, 7.76, 29.62], [-2.73, 6.53, 29.52], [5.96, 0.16, 29.17], [4.33, 6.13, 29.12], [-1.99, 4.24, 28.21], [-1.28, 6.15, 28.16], [2.71, 7.91, 27.81], [0.59, 6.68, 27.71], [5.04, 1.12, 27.6], [-1.77, 8.03, 27.5], [4.09, 6.54, 27.15], [-3.29, 6.2, 27.11], [-1.05, 5.74, 26.19], [0.96, 5.4, 26.15], [6.83, 3.92, 25.8], [2.36, 6.75, 25.7], [6.81, 1.2, 25.59], [-0.01, 8.1, 25.49], [-3.06, 5.8, 25.14], [-2.34, 7.7, 25.1]], "relaxed_positions_A": [[8.86, 0.62, 6.95], [-0.16, 5.29, 8.35], [1.47, 5.18, 8.32], [-1.08, 3.93, 8.13], [-0.88, 6.76, 8.35], [9.13, 0.3, 8.07], [2.37, 4.34, 8.42], [7.15, 3.52, 8.22], [-0.58, 7.96, 8.47], [3.31, 3.6, 8.47], [6.02, 3.11, 8.26], [4.3, 0.99, 8.57], [4.57, 2.59, 9.03], [-4.64, 8.08, 9.23], [4.73, 2.71, 10.67], [-4.69, 8.13, 10.86], [-3.33, 7.33, 11.5], [3.33, 7.34, 11.5], [0.01, 1.57, 11.53], [4.69, 2.71, 11.89], [-2.35, 6.78, 11.89], [2.35, 6.78, 11.89], [0.0, 2.71, 11.89], [-1.37, 6.21, 12.29], [1.37, 6.21, 12.29], [0.0, 3.84, 12.29], [0.0, 5.42, 12.85], [4.69, 2.71, 13.09], [0.0, 5.42, 14.52], [4.69, 2.71, 14.76], [6.06, 1.92, 15.32], [3.33, 1.92, 15.32], [4.69, 4.29, 15.32], [0.0, 5.42, 15.72], [7.04, 1.36, 15.72], [2.35, 1.36, 15.72], [4.69, 5.42, 15.72], [8.02, 0.79, 16.12], [1.37, 0.79, 16.12], [4.69, 6.55, 16.12], [0.0, 0.0, 16.68], [0.0, 5.42, 16.92], [0.0, 0.0, 18.35], [0.0, 5.42, 18.6], [1.37, 4.63, 19.15], [-1.37, 4.63, 19.15], [0.0, 7.0, 19.15], [0.0, 0.0, 19.56], [2.35, 4.07, 19.56], [-2.35, 4.07, 19.56], [4.69, 0.0, 19.56], [3.34, 3.49, 19.91], [6.07, 3.49, 19.97], [4.7, 1.12, 20.0], [4.69, 2.71, 20.5], [-4.64, 8.05, 20.75], [4.64, 2.77, 22.2], [-0.05, 0.4, 22.36], [-3.26, 7.88, 23.06], [3.16, 7.97, 22.93], [0.09, 2.11, 22.37], [4.26, 3.31, 23.2], [-2.28, 7.17, 22.77], [2.47, 7.48, 23.87], [0.2, 3.22, 22.82], [-1.28, 6.5, 22.64], [1.16, 7.1, 24.02], [0.4, 4.34, 23.28], [-0.16, 5.92, 23.88], [3.92, 3.83, 24.27], [1.98, 1.16, 36.32], [2.69, 3.07, 36.27], [-0.36, 0.76, 35.93], [4.56, 3.6, 35.83], [6.67, 2.11, 35.72], [2.2, 4.95, 35.62], [-1.32, 3.46, 35.27], [0.68, 3.13, 35.22], [2.93, 2.66, 34.31], [4.93, 2.33, 34.26], [1.41, 0.84, 33.91], [3.98, 7.74, 33.81], [-0.95, 2.18, 33.7], [3.96, 5.03, 33.61], [0.92, 2.72, 33.26], [1.63, 4.62, 33.21], [4.7, 2.73, 32.3], [7.76, 0.57, 32.25], [2.36, 2.33, 31.9], [0.23, 1.11, 31.8], [-0.0, 3.68, 31.69], [7.26, 2.45, 31.59], [1.39, 5.03, 31.24], [3.4, 4.7, 31.2], [7.99, 0.16, 30.28], [-4.1, 7.9, 30.24], [4.13, 2.41, 29.9], [2.02, 1.14, 29.77], [1.8, 3.71, 29.7], [-0.37, 2.54, 29.62], [3.66, 4.25, 29.18], [6.65, 2.12, 29.2], [0.42, 0.2, 28.25], [1.05, 2.15, 28.28], [5.07, 3.85, 27.84], [2.96, 2.62, 27.74], [2.75, 5.23, 27.65], [0.61, 4.01, 27.64], [6.46, 2.58, 27.22], [-0.94, 2.15, 27.28], [1.33, 1.69, 26.34], [3.33, 1.25, 26.15], [4.4, 8.05, 25.87], [4.75, 2.62, 25.73], [4.53, 5.34, 25.59], [2.43, 4.06, 25.58], [-0.41, 1.75, 25.43], [-0.16, 3.64, 25.4], [-0.37, 5.23, 36.32], [0.34, 7.13, 36.27], [-2.7, 4.83, 35.93], [2.21, 7.67, 35.83], [4.32, 6.18, 35.72], [4.55, 0.88, 35.62], [-3.67, 7.53, 35.27], [-1.67, 7.19, 35.22], [0.58, 6.73, 34.31], [2.58, 6.39, 34.26], [-0.94, 4.91, 33.91], [6.33, 3.68, 33.81], [-3.3, 6.25, 33.7], [6.31, 0.96, 33.61], [-1.43, 6.79, 33.26], [3.98, 0.56, 33.21], [2.35, 6.8, 32.3], [5.41, 4.64, 32.25], [0.01, 6.4, 31.9], [-2.11, 5.17, 31.8], [-2.35, 7.75, 31.69], [4.92, 6.52, 31.59], [3.74, 0.96, 31.24], [5.75, 0.63, 31.2], [5.64, 4.23, 30.28], [-1.76, 3.86, 30.24], [1.77, 6.48, 29.89], [-0.34, 5.22, 29.76], [-0.56, 7.79, 29.68], [-2.7, 6.61, 29.59], [6.02, 0.18, 29.18], [4.33, 6.18, 29.17], [-1.96, 4.29, 28.23], [-1.29, 6.2, 28.2], [2.74, 7.93, 27.83], [0.58, 6.67, 27.74], [5.12, 1.13, 27.61], [-1.72, 8.02, 27.54], [4.1, 6.6, 27.15], [-3.3, 6.21, 27.21], [-0.96, 5.88, 26.07], [1.08, 5.34, 26.31], [6.81, 4.0, 25.89], [2.33, 6.75, 25.64], [6.97, 1.33, 25.66], [0.06, 8.17, 25.41], [-2.83, 5.79, 25.4], [-2.51, 7.71, 25.25]], "largest_force_eV_per_A": 0.069}, "notes_on_the_results": {"warnings": ["Alone, the slab of SiC₂N₄ has states deep in its gap, as a face that isn't fully reconstructed does. Its bare levels, the dipole and the work may therefore be far from a real surface's, and so may the line-up where the crystals hardly bond.", "The joined cell has rearranged, moving an atom of N in SiC₂N₄ by 1.4 Å, and another search could end elsewhere.", "Alone, the slab of SiC₂N₄ has rearranged, moving an atom of N by 3.1 Å. Its bare levels are that slab's, and the work is measured against it.", "The method joins the film to the table's slab again only where under 0.5 J/m² of work is left, so this joined cell is the search's own, and may not be the lowest. A lower one would have a higher work, and could have another line-up and dipole.", "The comparison with measurements had each search's own bare slabs and joined cell, so it doesn't test a work that is found this way."], "why_null": "Values of bare_ionisation_energy_eV, bare_electron_affinity_eV and interface_dipole_eV that aren't known to be sound are left out."}, "run_times": ["structure search with the learned potential PET-MAD and D3 (166 atoms): 766 s on 16 vCPUs (AMD EPYC).", "r²SCAN+rVV10 potentials and edges of a bulk crystal in our DFT code (14 atoms): 5 s on 16 vCPUs (AMD EPYC).", "HSE06 band edges of a bulk crystal in our DFT code (14 atoms): 7 s on 16 vCPUs (AMD EPYC).", "r²SCAN+rVV10 relaxation of a slab in our DFT code, 11 runs (70 to 166 atoms): 93 to 3,660 s each on 16 vCPUs (AMD EPYC, Intel Xeon).", "r²SCAN+rVV10 single point of a slab in our DFT code, 3 runs (166 atoms): 438 to 620 s each on 60 vCPUs (Intel Xeon).", "r²SCAN+rVV10 single point of a slab in our DFT code, 4 runs (70 to 96 atoms): 50 to 456 s each on 16 vCPUs (Intel Xeon).", "r²SCAN+rVV10 single point of the table's slab in our DFT code (70 atoms): 31 s on 16 vCPUs (AMD EPYC).", "HSE06 band edges of SiC₂N₄, at listed points and over the zone, in our DFT code (14 atoms): 13 s on 16 vCPUs (AMD EPYC)."]}